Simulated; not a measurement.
{"series": "Adsorption of NH3 on metals with adsorbed O, beyond DFT", "what_changes": "the metal, with its usual cover of O", "about": "These values are gathered from the members' own records, and the series may have further members that aren't given here. A pair of members is compared in the methods that have both. The methods disagree on it if two put it in opposite orders, each by more than any stated margin, and it's otherwise too close to tell if one is within that margin. Signs are counted likewise. A percentage is null where the mean size is within the margin. Agreement between methods doesn't show that they're right.", "quantities": [{"quantity": "adsorption energy, in eV", "methods_and_checks": ["Plane-wave PAW DFT, with one adsorbate in a periodic slab's cell. A learned potential proposed the poses, r²SCAN+rVV10 relaxed the best, and the other functionals took its lowest structure, which they relaxed again on metals and left as it was elsewhere, so another form may be lower in them. Each value is for the lowest structure found in which the adsorbate stays whole, counted from the clean slab and the free adsorbate, and is negative for binding. A member that reacted in every start, or in effect in its lowest structure, is missing. Reactions weren't searched for and no barrier was calculated, so a member with no remark on a lower product may be only metastable too. Members can also differ in their cell, as each one's coverage shows, and unlike surfaces in their slab's thickness and in how fully they're ended. The methods beyond DFT are single points on r²SCAN+rVV10's structures. The RPA takes the whole slab and PBEsol's orbitals, and rSE adds renormalised single excitations. A CCSD(T)-corrected value is RPA+rSE's on the slab, or failing that r²SCAN+rVV10's, plus CCSD(T)'s difference from it on a capped cluster."], "members": [{"member": "Mo(110), with half a layer of O in threefold hollows (2×1)", "note": "0.9 per nm²; N bonded to the surface's Mo at 2.30 Å; in r²SCAN+rVV10 its class is unchecked against measurements; in RPA its class is unchecked against measurements", "RPA": -1.07, "r²SCAN+rVV10": -1.19, "rev-vdW-DF2": -1.1, "vdW-DF2": -0.89, "RPBE": -0.57}, {"member": "Ru(0001), with a quarter layer of O in hcp hollows (2×2)", "note": "1.0 per nm²; N bonded to the surface's Ru at 2.18 Å; in r²SCAN+rVV10 its class is unchecked against measurements; in RPA its class is unchecked against measurements", "RPA": -1.46, "r²SCAN+rVV10": -1.65, "rev-vdW-DF2": -1.51, "vdW-DF2": -1.2, "RPBE": -0.92}, {"member": "W(110), with half a layer of O in threefold hollows (2×1)", "note": "0.9 per nm²; N bonded to the surface's W at 2.29 Å; in r²SCAN+rVV10 its class is unchecked against measurements; in RPA its class is unchecked against measurements", "RPA": -1.09, "r²SCAN+rVV10": -1.2, "rev-vdW-DF2": -1.1, "vdW-DF2": -0.87, "RPBE": -0.57}], "agreement": {"margin": 0.05, "all methods": {"on_each_member's_sign": {"agree": 3, "disagree": 0}, "on_each_pair's_order": {"agree": 2, "disagree": 0, "too_close_to_tell": 1}}, "r²SCAN+rVV10 against RPA": {"on_each_member's_sign": {"agree": 3, "disagree": 0}, "on_each_pair's_order": {"agree": 2, "disagree": 0, "too_close_to_tell": 1}, "mean_difference": -0.14, "mean_absolute_difference_as_percent_of_the_mean_size": 11.6, "mean_absolute_difference_in_changes_between_members_as_percent_of_their_mean_size": 20.5}, "rev-vdW-DF2 against RPA": {"on_each_member's_sign": {"agree": 3, "disagree": 0}, "on_each_pair's_order": {"agree": 2, "disagree": 0, "too_close_to_tell": 1}, "mean_difference": -0.03, "mean_absolute_difference_as_percent_of_the_mean_size": 2.5, "mean_absolute_difference_in_changes_between_members_as_percent_of_their_mean_size": 10.3}, "vdW-DF2 against RPA": {"on_each_member's_sign": {"agree": 3, "disagree": 0}, "on_each_pair's_order": {"agree": 2, "disagree": 0, "too_close_to_tell": 1}, "mean_difference": 0.22, "mean_absolute_difference_as_percent_of_the_mean_size": 18.2, "mean_absolute_difference_in_changes_between_members_as_percent_of_their_mean_size": 20.5}, "RPBE against RPA": {"on_each_member's_sign": {"agree": 3, "disagree": 0}, "on_each_pair's_order": {"agree": 2, "disagree": 0, "too_close_to_tell": 1}, "mean_difference": 0.52, "mean_absolute_difference_as_percent_of_the_mean_size": 43.1, "mean_absolute_difference_in_changes_between_members_as_percent_of_their_mean_size": 10.3}}}]}